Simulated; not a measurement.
{"formula": "Ni8RuS8", "space_group": "Fm-3m", "property": "plasma frequency and Fermi velocity", "method": {"name": "r²SCAN", "program": "The DFT code and BoltzTraP2 26.3.1", "known_error": "In our tests on 28 metals, its plasma frequencies missed the measured ones by 13% in the median and were mostly too high, most of all in the magnets Fe and FeSn, at 1.7 and 2.6 times the measured."}, "notes": ["BoltzTraP2 interpolated the bands from 45 irreducible k-points. The sums over the Fermi surface are at 300 K, without spin–orbit coupling. The plasma frequency is Drude's, unscreened. All electrons are taken to have one mean free path λ, which isn't calculated. Correlations that make electrons heavier are left out.", "These are the figures of the magnetic order that is given, and can change much with that order."], "caution": "The crystal's structure or ground state is in some doubt; see the notes after the results.", "structure": {"cell": {"a": 9.94}, "sites": [["Ni", "32f", 0.3737, 0.3737, 0.3737], ["Ru", "4a", 0, 0, 0], ["S", "8c", 0.25, 0.25, 0.25], ["S", "24e", 0.2401, 0, 0]], "relaxed_in": "r²SCAN", "starting_structure": "a guess, made by putting other elements into another crystal's structure, and relaxing or resizing it with learned potentials"}, "values": {"plasma_frequency_eV": 2.52, "rms_fermi_velocity_1e5_m_per_s": 2.14, "resistivity_times_mean_free_path_1e-16_ohm_m2": 18.4, "spin_polarisation_of_current_percent": 0}, "ground_state": {"method": "r²SCAN", "program": "dft", "energy_above_hull_meV_per_atom": 0, "magnetic_order": "ferromagnetic", "kind_of_order_is_decided_in_this_method": false}, "notes_on_the_results": {"notes": ["The mean plasma frequency is 1.79 eV for the majority spin and 1.78 eV for the minority spin, which add in squares. In these sums the two spins have 0.60 and 0.17 states per eV and atom, with root-mean-square velocities of 1.72 and 3.17 × 10⁵ m/s. With one relaxation time, the current's spin polarisation is 0%.", "The remaining notes are on the crystal's structure and ground state.", "The magnetic order is undecided, since the lowest states are too close to rank with confidence. DFT often gives a metal weak moments that the real one lacks, so this one's may not be real."]}, "run_times": {"this_property": ["r²SCAN single point with band energies, 3 runs (17 atoms, 432 k-points, spin-polarised): from 12 s (bands at 20 k-points) to 67 s (bands at 320 k-points) on 16 vCPUs (AMD EPYC), summing to 98 s.", "BoltzTraP2, band interpolation and Boltzmann transport, 2 runs (17 atoms): 5 s (17 bands, 20 irreducible k-points) and 6 s (18 bands, 45 irreducible k-points) on 4 vCPUs (AMD EPYC).", "Together these used 27 vCPU-minutes."]}}